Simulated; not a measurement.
{"property": "how strain changes a point defect's energies", "host": "monoclinic HfO2", "formula": "HfO2", "defect": "C on a site of O paired with Y on a site of Hf", "symbol": "C_O–Y_Hf", "method": "Plane-wave PAW DFT, in a supercell of 144 sites with one k-point away from Γ, Gaussian smearing of 0.01 eV and no symmetry, at 0 K and without vibrations, dispersion or spin–orbit coupling. Each charge starts from its own lowest site, structure and spin, which a search of many sites, rebonded shapes and random moves had found in r²SCAN and HSE06, without strain and with an older build. HSE06 relaxed the atoms to 0.005 eV/Å without strain, and to 0.01 at each strain of the series. DD-r²SCAN and r²SCAN each moved the atoms again, without strain. Each method has its own lattice and elastic constants, and its cutoff's middle is 510 eV in HSE06, 570 eV in DD-r²SCAN and 570 eV in r²SCAN. DD-r²SCAN is a dielectric-dependent global hybrid on r²SCAN, whose 22.0% of exact exchange is the inverse of r²SCAN's optical permittivity. Each relaxed cell was searched for lower electronic states, with an open shell's net spin held. A strained one starts from the unstrained structure and magnetic order, so another form may come lower under strain. Dipoles come from the stress less the perfect supercell's, averaged over the defect's own symmetry. Charged formation energies have Kumagai and Oba's correction, with r²SCAN's static permittivity and its slope in the strain. Their dipoles take the band edge's own slope, in place of the program's estimated offset.", "known_error": "Against measurements, and as a share of their mean size, HSE06 missed the volumes of 12 dopants in Si, Ge, GaAs and diamond by 20% on average, the pressure shifts of 16 levels in Si, Ge, GaAs and InP by 19%, and the traceless dipoles of 6 defects in Si and diamond by 26%, with every clear sign right. Most of those levels' shifts are largely the band's own. No other host was checked, and so no oxide or nitride.", "definitions": "Strain and stress are positive in tension. The conventional cell's a lies along x and its b in the plane of x and y, and tensors are listed as xx, yy, zz, yz, xz and xy. The elastic dipole is minus the formation energy's slope in the strain, with the atoms' chemical potentials fixed. The relaxation volume is that energy's slope in the pressure, where 1 Å³ is 6.24 meV/GPa. It's the crystal's change of volume at a fixed number of sites. An atom's listed neighbours are only its nearest, and may leave out bonds that are over about a tenth longer. A charged defect's values depend on where its electrons go, and have the Fermi level tied to the valence band's top unless they name the conduction band. Where a strain splits either edge, dipoles and slopes take its mean, while the series takes the highest valence state and the lowest conduction one. Under biaxial strain the crystal is a film on the named plane with a free face, and under uniaxial stress a bar along the named direction with free sides, both by linear elasticity. The values hold only for the printed form and its copies under the host's symmetry. Any form on an unlike site or along an unlike bond wasn't strained, though it can lie close in energy and have slopes of the other sign.", "notes": ["By the search it can also take the charge -3, -2 and +5, at which it wasn't strained.", "All the methods share a supercell and k-point that needn't have the host's symmetry. Where an unpaired electron has nearly equal orbitals to choose from, that can pick one or turn the dipole.", "At a biaxial strain of -2% in HSE06, the charge +3 may have changed its form, as an atom moved 0.38 Å."], "host_crystal": {"space_group": "P2_1/c", "a_b_c_Å": {"HSE06": [5.127, 5.174, 5.302], "DD-r²SCAN": [5.102, 5.164, 5.274], "r²SCAN": [5.113, 5.182, 5.295]}, "β_in_HSE06_degrees": 99.6, "volume_per_atom_Å3": {"HSE06": 11.56, "DD-r²SCAN": 11.42, "r²SCAN": 11.53}, "bulk_modulus_GPa": {"HSE06": 209, "DD-r²SCAN": 202, "r²SCAN": 195}, "elastic_constants_in_HSE06_GPa": {"C11": 358, "C12": 180, "C13": 107, "C15": 45, "C22": 421, "C23": 174, "C25": -9, "C33": 305, "C35": 2, "C44": 97, "C46": -11, "C55": 101, "C66": 141}, "band_gap_eV": {"HSE06": 5.72, "DD-r²SCAN": 6.59, "r²SCAN": 4.59}, "gap_under_pressure_meV_per_GPa": {"HSE06": 0.4, "DD-r²SCAN": 7.8, "r²SCAN": 5.4}, "dipole_to_add_per_unit_charge_for_the_conduction_band_in_HSE06_eV": [0.9, 1.7, -2.1, 0.0, -2.7, 0.0]}, "states": [{"charge": 3, "net_spin_μB": 0, "structure_in_HSE06": {"point_group_within_0.1_Å": "1", "in_words": "One Y has 6 O at 2.14 to 2.35 Å and 1 C at 2.71 Å, and lies 0.18 Å from a site of Hf, which in the perfect crystal has 7 neighbours at a mean 2.15 Å. One C lies between the sites, with 2 O at 1.27 to 1.28 Å and 1 Hf at 2.26 Å. A site of O, which in the perfect crystal has 3 neighbours at a mean 2.08 Å, is empty, with 1 Y at 2.22 Å and 2 Hf at 2.31 Å from its middle. The host's other largest moves are O by 0.96 Å, O by 0.89 Å, Hf by 0.40 Å and O by 0.32 Å.", "nearest_atoms_Å": ["Y -0.63 0.93 -1.12", "C 0.46 -1.08 0.32", "O 0.92 -2.02 1.06", "O 0.70 -1.00 -0.93", "O -1.30 2.32 -2.61", "O 1.29 1.80 -0.72", "O -1.73 2.40 0.11", "Hf -1.39 -1.38 1.58", "O -1.56 -0.33 -2.77", "Hf 2.12 1.32 1.10", "O -2.22 -0.32 -0.03", "O 1.33 -3.51 -0.99"]}, "Bader_charges_and_volumes_in_HSE06": "Y +2.26 e and 12.2 Å³; C +1.14 e and 7.6 Å³; the perfect host's Hf +2.77 e and 9.8 Å³; the perfect host's O -1.39 e and 12.5 Å³", "elastic_dipole_eV": {"HSE06": [11.8, 19.8, 9.5, 4.4, 4.9, -2.0], "DD-r²SCAN": [10.1, 20.0, 6.0, 4.3, 5.5, -2.2], "r²SCAN": [10.9, 19.6, 6.7, 3.9, 5.1, -2.1]}, "relaxation_volume_Å3": {"HSE06": 8.3, "DD-r²SCAN": 5.6, "r²SCAN": 6.7}, "relaxation_volume_with_the_Fermi_level_at_the_conduction_band_Å3": {"HSE06": 8.5, "DD-r²SCAN": 9.4, "r²SCAN": 9.3}, "slopes_of_the_formation_energy": {"meV_per_%_of_biaxial_strain": {"(0 0 1)": {"HSE06": -212, "DD-r²SCAN": -227, "r²SCAN": -225}}, "meV_per_%_of_strain_under_uniaxial_stress": {"[1 0 0]": {"HSE06": -7, "DD-r²SCAN": 12, "r²SCAN": 0}}}}, {"charge": 2, "net_spin_μB": 1, "structure_in_HSE06": {"point_group_within_0.04_Å": "1", "in_words": "One Y has 6 O at 2.14 to 2.29 Å and 1 C at 2.66 Å, and lies on a site of Hf, which in the perfect crystal has 7 neighbours at a mean 2.15 Å. One C lies between the sites, with 2 O at 1.36 to 1.41 Å and 1 Hf at 2.30 Å. One O lies between the sites, with 1 C at 1.36 Å, 1 Hf at 2.13 Å and 1 Y at 2.29 Å. A site of O, which in the perfect crystal has 3 neighbours at a mean 2.08 Å, is empty, with 1 Y at 2.17 Å and 2 Hf at 2.22 to 2.29 Å from its middle. A site of O, which in the perfect crystal has 3 neighbours at a mean 2.08 Å, is empty, with 2 Hf at 2.19 to 2.24 Å and 1 Y at 2.20 Å from its middle. The host's other largest moves are O by 0.77 Å. The largest moments, in μB, are 0.42 on C, 0.13 on O, 0.13 on Hf and 0.10 on O.", "nearest_atoms_Å": ["Y -0.92 1.19 -0.62", "O 0.37 -0.68 -0.36", "C 0.37 -0.49 0.98", "O 0.56 -1.66 1.74", "O 0.98 2.12 -0.26", "Hf 2.19 -1.58 -1.01", "O -1.60 2.61 -2.11", "Hf 1.73 1.54 1.57", "O -2.03 2.67 0.61", "Hf -1.58 -1.11 2.03", "O -1.87 -0.04 -2.28", "O -2.49 -0.06 0.47", "Hf -0.49 -1.19 -3.35"]}, "Bader_charges_and_volumes_in_HSE06": "Y +2.25 e and 12.0 Å³; C +0.50 e and 8.9 Å³; O -1.30 e and 11.9 Å³", "elastic_dipole_eV": {"HSE06": [9.6, 11.2, 3.2, 3.3, 4.9, -0.5], "DD-r²SCAN": [9.2, 11.5, 1.1, 3.1, 5.3, -0.3], "r²SCAN": [9.7, 11.3, 1.8, 2.8, 5.0, -0.4]}, "relaxation_volume_Å3": {"HSE06": 4.5, "DD-r²SCAN": 2.9, "r²SCAN": 3.7}, "relaxation_volume_with_the_Fermi_level_at_the_conduction_band_Å3": {"HSE06": 4.7, "DD-r²SCAN": 5.4, "r²SCAN": 5.4}, "slopes_of_the_formation_energy": {"meV_per_%_of_biaxial_strain": {"(0 0 1)": {"HSE06": -162, "DD-r²SCAN": -181, "r²SCAN": -177}}, "meV_per_%_of_strain_under_uniaxial_stress": {"[1 0 0]": {"HSE06": -26, "DD-r²SCAN": -17, "r²SCAN": -25}}}}, {"charge": 0, "net_spin_μB": 1, "structure_in_HSE06": {"point_group_within_0.04_Å": "1", "in_words": "One Y has 6 O at 2.16 to 2.36 Å and 1 C at 2.82 Å, and lies on a site of Hf, which in the perfect crystal has 7 neighbours at a mean 2.15 Å. One C has 1 O at 1.46 Å and 2 Hf at 2.14 to 2.23 Å, and lies 0.79 Å from a site of O, which in the perfect crystal has 3 neighbours at a mean 2.08 Å. The host's other largest moves are O by 0.64 Å. The largest moments, in μB, are 0.57 on C.", "nearest_atoms_Å": ["Y -0.36 0.33 -1.33", "C 0.37 -0.35 1.31", "O 0.20 -0.83 2.67", "Hf -0.99 -2.01 1.20", "O 0.85 -1.30 -2.06", "O 1.49 1.38 -0.95", "O -1.06 1.82 -2.82", "Hf 2.23 0.79 0.90", "O -1.51 1.91 -0.12", "O -2.00 -0.92 -0.33", "O -1.52 -0.80 -3.04"]}, "Bader_charges_and_volumes_in_HSE06": "Y +2.26 e and 11.9 Å³; C -0.59 e and 13.3 Å³", "elastic_dipole_eV": {"HSE06": [18.4, 13.5, 6.7, 3.1, 2.0, 2.9], "DD-r²SCAN": [19.5, 14.6, 7.9, 3.3, 2.0, 3.0], "r²SCAN": [18.9, 14.2, 7.7, 3.1, 1.9, 2.8]}, "relaxation_volume_Å3": {"HSE06": 9.1, "DD-r²SCAN": 10.0, "r²SCAN": 10.2}, "slopes_of_the_formation_energy": {"meV_per_%_of_biaxial_strain": {"(0 0 1)": {"HSE06": -251, "DD-r²SCAN": -260, "r²SCAN": -251}}, "meV_per_%_of_strain_under_uniaxial_stress": {"[1 0 0]": {"HSE06": -114, "DD-r²SCAN": -121, "r²SCAN": -117}}}}], "levels": [{"transition": "(+3/+2)", "above_the_valence_band_eV": {"HSE06": 2.63, "DD-r²SCAN": 2.94, "r²SCAN": 1.81}, "growth_of_its_distance_from_the_valence_band_meV_per_GPa": {"HSE06": -24, "DD-r²SCAN": -17, "r²SCAN": -18}, "growth_of_its_distance_from_the_conduction_band_meV_per_GPa": {"HSE06": 24, "DD-r²SCAN": 25, "r²SCAN": 24}}, {"transition": "(+2/0)", "above_the_valence_band_eV": {"HSE06": 3.11, "DD-r²SCAN": 3.51, "r²SCAN": 2.29}, "growth_of_its_distance_from_the_valence_band_meV_per_GPa": {"HSE06": 14, "DD-r²SCAN": 22, "r²SCAN": 20}, "growth_of_its_distance_from_the_conduction_band_meV_per_GPa": {"HSE06": -14, "DD-r²SCAN": -14, "r²SCAN": -15}}], "agreement_of_the_methods": "Each of the defect's volumes and slopes has 3 methods. Of the 15 that aren't close to zero, they differ on the sign of 1 (the uniaxial slope for the charge +3 on [1 0 0]), and their range is a median 10% of the largest size. They agree on the order of the charges' volumes.", "series_in_HSE06": {"hydrostatic_pressure": {"volume_change_%": [-1.5, 0.0, 1.5], "pressure_GPa": [3.05, 0.0, -3.16], "band_gap_eV": [5.732, 5.718, 5.723], "charge_+3": {"change_in_formation_energy_meV": [129, 0, -193], "the_same_at_the_conduction_band_meV": [170, 0, -179], "mean_distance_from_Y_to_its_6_nearest_O_Å": [2.224, 2.235, 2.246], "mean_distance_from_C_to_its_2_nearest_O_Å": [1.279, 1.278, 1.278]}, "charge_+2": {"change_in_formation_energy_meV": [70, 0, -108], "the_same_at_the_conduction_band_meV": [98, 0, -99], "mean_distance_from_Y_to_its_6_nearest_O_Å": [2.22, 2.23, 2.242], "mean_distance_from_C_to_its_2_nearest_O_Å": [1.384, 1.385, 1.385]}, "charge_0": {"change_in_formation_energy_meV": [184, 0, -173], "mean_distance_from_Y_to_its_6_nearest_O_Å": [2.235, 2.248, 2.261], "mean_distance_from_C_to_its_1_nearest_O_Å": [1.458, 1.461, 1.464]}, "(+3/+2)_above_the_valence_band_eV": [2.568, 2.627, 2.712], "(+2/0)_above_the_valence_band_eV": [3.168, 3.111, 3.079]}, "biaxial_strain_on_(0 0 1)": {"strain_%": [-2.0, -1.0, 0.0, 1.0, 2.0], "stress_GPa": [-8.91, -4.41, 0.0, 4.24, 8.28], "volume_change_per_unit_strain": 1.08, "band_gap_eV": [5.882, 5.782, 5.718, 5.67, 5.63], "rise_of_the_valence_top_beyond_its_mean_slope_meV": [-37, -8, 0, -7, -28], "charge_+3": {"change_in_formation_energy_meV": [238, 171, 0, -241, -543], "the_same_at_the_conduction_band_meV": [729, 362, 0, -386, -808], "mean_distance_from_Y_to_its_6_nearest_O_Å": [2.207, 2.222, 2.235, 2.247, 2.26], "mean_distance_from_C_to_its_2_nearest_O_Å": [1.294, 1.28, 1.278, 1.278, 1.279]}, "charge_+2": {"change_in_formation_energy_meV": [234, 140, 0, -183, -404], "the_same_at_the_conduction_band_meV": [562, 267, 0, -280, -581], "mean_distance_from_Y_to_its_6_nearest_O_Å": [2.208, 2.219, 2.23, 2.242, 2.255], "mean_distance_from_C_to_its_2_nearest_O_Å": [1.38, 1.383, 1.385, 1.386, 1.386]}, "charge_0": {"change_in_formation_energy_meV": [491, 249, 0, -253, -509], "mean_distance_from_Y_to_its_6_nearest_O_Å": [2.226, 2.236, 2.248, 2.261, 2.275], "mean_distance_from_C_to_its_1_nearest_O_Å": [1.46, 1.461, 1.461, 1.461, 1.46]}, "(+3/+2)_above_the_valence_band_eV": [2.623, 2.596, 2.627, 2.686, 2.766], "(+2/0)_above_the_valence_band_eV": [3.239, 3.166, 3.111, 3.076, 3.059]}, "uniaxial_stress_along_[1 0 0]": {"strain_%": [-1.0, 0.0, 1.0], "stress_GPa": [-2.48, 0.0, 2.59], "volume_change_per_unit_strain": 0.49, "band_gap_eV": [5.737, 5.718, 5.7], "charge_+3": {"change_in_formation_energy_meV": [-4, 0, -19], "the_same_at_the_conduction_band_meV": [53, 0, -74], "mean_distance_from_Y_to_its_6_nearest_O_Å": [2.23, 2.235, 2.239], "mean_distance_from_C_to_its_2_nearest_O_Å": [1.279, 1.278, 1.278]}, "charge_+2": {"change_in_formation_energy_meV": [20, 0, -33], "the_same_at_the_conduction_band_meV": [58, 0, -69], "mean_distance_from_Y_to_its_6_nearest_O_Å": [2.226, 2.23, 2.235], "mean_distance_from_C_to_its_2_nearest_O_Å": [1.385, 1.385, 1.385]}, "charge_0": {"change_in_formation_energy_meV": [111, 0, -116], "mean_distance_from_Y_to_its_6_nearest_O_Å": [2.242, 2.248, 2.255], "mean_distance_from_C_to_its_1_nearest_O_Å": [1.46, 1.461, 1.462]}, "(+3/+2)_above_the_valence_band_eV": [2.651, 2.627, 2.613], "(+2/0)_above_the_valence_band_eV": [3.156, 3.111, 3.069]}}, "run_times": ["HSE06 relaxation and search for lower states of the perfect supercell, in the DFT code (144 atoms): 42 s on one H200.", "HSE06 relaxation and search for lower states, in the DFT code, 4 runs (144 atoms): 40 to 54 s each on one H100.", "HSE06 relaxations and searches for lower states under strain of the perfect supercell, in the DFT code, 2 runs (144 atoms): 76 to 92 s each on one H200.", "HSE06 relaxations and searches for lower states under strain of the perfect supercell, in the DFT code (144 atoms): 138 s on one H100.", "HSE06 relaxations and searches for lower states under strain, in the DFT code, 3 runs (144 atoms): 273 to 420 s each on one H100.", "DD-r²SCAN relaxation and search for lower states of the perfect supercell, in the DFT code (144 atoms): 56 s on one H200.", "DD-r²SCAN relaxation and search for lower states, in the DFT code, 3 runs (144 atoms): 56 to 64 s each on one H100.", "r²SCAN relaxation and search for lower states of the perfect supercell, in the DFT code (144 atoms): 178 s on 16 vCPUs (AMD EPYC).", "r²SCAN relaxation and search for lower states, in the DFT code, 3 runs (144 atoms): 366 to 392 s each on 16 vCPUs (AMD EPYC 9755, Intel Xeon 6975P-C)."]}